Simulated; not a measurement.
{"series": "Local modes of O_P in zinc-blende InP, by charge", "what_changes": "the charge", "about": "These values are gathered from the members' own records, and the series may have further members that aren't given here. A pair of members is compared in the methods that have both. The methods disagree on it if two put it in opposite orders, each by more than any stated margin, and it's otherwise too close to tell if one is within that margin. Signs are counted likewise. A percentage is null where the mean size is within the margin. Agreement between methods doesn't show that they're right.", "quantities": [{"quantity": "the harmonic wavenumber of the highest local vibrational mode of the defect's light atoms and their neighbours, in cm⁻¹", "methods_and_checks": ["Plane-wave PAW DFT in VASP, by finite displacements, in cells of 64 to 224 sites. Each method relaxes the defect itself, on one fixed lattice. A mode counts as local only outside the host's phonon bands, so a defect with none may still vibrate faster than one whose mode lies in a gap between them. Another method's value is for the mode that is highest in r²SCAN, though it may not be that method's own highest. It's r²SCAN's value times their ratio, which may be from a smaller cell or fewer k-points. A small v is a vacancy. For modes of heavier atoms, r²SCAN passed a check against 45 measured lines in semiconductors, with none in an oxide. It found no mode for one. Its harmonic values of the rest were 2.0% off on average and 9% at worst, and its changes between defects in one host were 8% off, with the right sign in 269 of the 270 that were over 3%. HSE06 was about 2% off, and PBEsol and RPBE 3 to 4% too low."], "members": [{"member": "0", "note": "In r²SCAN it lies in the gap between the host's phonon bands, from 179 to 295 cm⁻¹. The light atom with the largest share is O (92%), which is nearest to In at 2.32 Å and In at 2.32 Å. It's sensitive to the cell's size.", "r²SCAN": 246.0, "PBEsol": 250.0, "RPBE": 254.0}, {"member": "+1", "note": "In r²SCAN it lies in the gap between the host's phonon bands, from 179 to 295 cm⁻¹. The light atom with the largest share is O (65%), which is nearest to In at 2.37 Å and In at 2.37 Å.", "r²SCAN": 258.0, "HSE06": 262.0, "PBEsol": 264.0, "RPBE": 265.0}], "agreement": {"margin": 10.0, "all methods": {"on_each_member's_sign": {"agree": 2, "disagree": 0}, "on_each_pair's_order": {"agree": 1, "disagree": 0}}, "PBEsol against r²SCAN": {"on_each_member's_sign": {"agree": 2, "disagree": 0}, "on_each_pair's_order": {"agree": 1, "disagree": 0}, "mean_difference": 5.0, "mean_absolute_difference_as_percent_of_the_mean_size": 2.0, "mean_absolute_difference_in_changes_between_members_as_percent_of_their_mean_size": 16.7}, "RPBE against r²SCAN": {"on_each_member's_sign": {"agree": 2, "disagree": 0}, "on_each_pair's_order": {"agree": 1, "disagree": 0}, "mean_difference": 7.5, "mean_absolute_difference_as_percent_of_the_mean_size": 3.0, "mean_absolute_difference_in_changes_between_members_as_percent_of_their_mean_size": 8.3}}}]}